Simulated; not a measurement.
{"subject": "Diffusion of the Al vacancy along the Σ3 (111)[1-10] symmetric tilt boundary of IrAl (CsCl type)", "series": ["Vacancies, alone or with a guest, diffusing along the Σ3 (111)[1-10] symmetric tilt boundary of IrAl (CsCl type), in which the moving element changes", "Diffusion of the Al vacancy along grain boundaries of IrAl (CsCl type), in which the boundary changes"], "method": "Plane-wave PAW r²SCAN, at a cutoff of 570 eV, with no spin–orbit coupling, zero-point energy, tunnelling or entropy. The periodic cell has 128 sites and one defect, 8.5 Å from its images. Its size is fixed, as are the atoms at its second boundary, 14.5 Å away. The perfect crystal's cell has 128 sites, and meshes that are about as dense. A learned potential proposed the defect's forms and the hops between them, some of several atoms at once, within about 4.5 Å of the boundary. An optimiser of ours then relaxed on r²SCAN's forces the forms that might be lowest, and the forms and saddles of the lowest routes, aiming at 0.03 eV/Å, on 6 k-points and with a Gaussian smearing of 0.25 eV. Those runs had no spin. Hops in which atoms pass from site to site in a ring round the cell, or that take an antisite about half its width from the rest of the defect, were left out. Each relaxed hop was traced from end to end, in steps that move no atom by more than about 1 Å, so a short one may have no points but its ends and its top. No frequencies were calculated. Each energy is a single point on 32 k-points, with a search for lower electronic states, extrapolated from a smearing of 0.15 eV. There the program solves a few k-points and interpolates to the rest, and the search's trials take a coarser mesh. The other methods are such single points on r²SCAN's deciding structures, on 32 k-points, scaled to their own volume of IrAl: PBEsol (330 eV, lengths × 0.9984) and RPBE (330 eV, lengths × 1.0128). Lengths, charges and moments are r²SCAN's. A route is a chain of hops that carries the defect on without end, at least partly along the named direction, and its migration barrier is its highest point over that defect's lowest form. Either element could hop into the vacancy, making antisites near it (up to three in the search's starts), so the defect is any such group that lacks one Al atom, and it travels whole. Routes that need a second vacancy are left out. The clean boundary has the crystal's composition, and a strongly bound defect may mean that a real one doesn't. Each migration barrier counts from the lowest state in its own cell, so where the boundary binds the mover it can have a higher one than the crystal and still carry more.", "known_errors": "In random cases without a gap, a second search, twice as hard and on another potential, changed the easiest direction's value by 0.03 eV on average (2% of the mean value), and by over 0.1 eV in 4 of 32, and the other direction's by 0.02 eV on average (1% of the mean value), and by over 0.1 eV in 3 of 32. In tests, mostly of metals' grain boundaries, a new search in a cell of about twice the area changed the easiest direction's value by 0.15 eV on average (8% of the mean value), and by over 0.1 eV in 7 of 12, and the other direction's by 0.13 eV on average (6% of the mean value), and by over 0.1 eV in 3 of 11. One ordered boundary or interface at 0 K isn't a real one, which is more disordered and has many routes. Perfect IrAl is barely stable against vacancies, and in r²SCAN slightly unstable. ", "lab_check": "Too few measurements could be compared to pass or fail our migration barriers in conducting compounds. The mean error of r²SCAN was 1.56 eV for 3 loosely measured activation energies of guests in films of TiN (205% of their size, with all of ours too high). Such measurements disagree widely, and a film may have open gaps between its grains.", "clean_boundary": {"method": "r²SCAN", "crystal": "CsCl type", "sigma": 3, "disorientation_deg": 60.0, "energy_J_m2": 1.556, "excess_volume_A": 0.63, "work_of_separation_J_m2": 3.53, "roomiest_hole_radius_A": 2.11, "roomiest_hole_radius_in_the_bulk_A": 1.67, "repeat_in_coincidence_cells": 1, "found_by": "A search of 949 trials on interatomic potentials, ranked by the learned PET-MAD, varied the grains' slide, the boundary's number of atoms and its repeat, at the crystal's composition. r²SCAN relaxed the lowest candidates, and this is the lowest of those that ended soundly, or the simplest that ties with it."}, "in_the_perfect_crystal": [{"defect": "the Al vacancy", "searched": {"PET-MAD": {"starts": 131, "forms": 93, "paths": 24}, "r²SCAN": {"forms": 8, "paths": 1}}, "forms": [{"form": "A", "emptiest_Al_site_before_it_was_emptied": {"neighbours_A": {"Ir": [2.59, 2.59, 2.59, 2.59, 2.59, 2.59, 2.59, 2.59], "Al": [2.99, 2.99, 2.99, 2.99, 2.99, 2.99]}, "next_atom_beyond_those_A": 4.23, "Voronoi_volume_A3": 13.4}, "nearest_atom_to_that_site_now_A": 2.6, "over_the_lowest_form_eV": {"r²SCAN": 0.0}}, {"form": "B", "antisites": ["Ir on Al, 2.6 Å from the empty site"], "element_of_the_empty_site": "Ir", "emptiest_Ir_site_before_it_was_emptied": {"neighbours_A": {"Al": [2.59, 2.59, 2.59, 2.59, 2.59, 2.59, 2.59, 2.59], "Ir": [2.99, 2.99, 2.99, 2.99, 2.99, 2.99]}, "next_atom_beyond_those_A": 4.23, "Voronoi_volume_A3": 13.4}, "nearest_atom_to_that_site_now_A": 2.02, "over_the_lowest_form_eV": {"r²SCAN": 2.15}}, {"form": "C", "emptiest_Al_site_before_it_was_emptied": {"neighbours_A": {"Ir": [2.59, 2.59, 2.59, 2.59, 2.59, 2.59, 2.59, 2.59], "Al": [2.99, 2.99, 2.99, 2.99, 2.99, 2.99]}, "next_atom_beyond_those_A": 4.23, "Voronoi_volume_A3": 13.4}, "nearest_atom_to_that_site_now_A": 1.73, "over_the_lowest_form_eV": {"r²SCAN": 3.07}}, {"form": "D", "antisites": ["Ir on Al, 5.0 Å from the empty site"], "element_of_the_empty_site": "Ir", "emptiest_Ir_site_before_it_was_emptied": {"neighbours_A": {"Al": [2.59, 2.59, 2.59, 2.59, 2.59, 2.59, 2.59, 2.59], "Ir": [2.99, 2.99, 2.99, 2.99, 2.99, 2.99]}, "next_atom_beyond_those_A": 4.23, "Voronoi_volume_A3": 13.4}, "nearest_atom_to_that_site_now_A": 2.45, "over_the_lowest_form_eV": {"r²SCAN": 3.24}}, {"form": "E", "antisites": ["Al on Ir, 5.0 Å from the empty site", "Ir on Al, 5.2 Å from the empty site"], "element_of_the_empty_site": "Al", "emptiest_Al_site_before_it_was_emptied": {"neighbours_A": {"Ir": [2.59, 2.59, 2.59, 2.59, 2.59, 2.59, 2.59, 2.59], "Al": [2.99, 2.99, 2.99, 2.99, 2.99, 2.99]}, "next_atom_beyond_those_A": 4.23, "Voronoi_volume_A3": 13.4}, "nearest_atom_to_that_site_now_A": 2.44, "over_the_lowest_form_eV": {"r²SCAN": 4.42}}, {"form": "F", "antisites": ["Al on Ir, 5.0 Å from the empty site", "Ir on Al, 4.2 Å from the empty site"], "element_of_the_empty_site": "Al", "emptiest_Al_site_before_it_was_emptied": {"neighbours_A": {"Ir": [2.59, 2.59, 2.59, 2.59, 2.59, 2.59, 2.59, 2.59], "Al": [2.99, 2.99, 2.99, 2.99, 2.99, 2.99]}, "next_atom_beyond_those_A": 4.23, "Voronoi_volume_A3": 13.4}, "nearest_atom_to_that_site_now_A": 2.5, "over_the_lowest_form_eV": {"r²SCAN": 4.47}}, {"form": "G", "antisites": ["Al on Ir, 5.0 Å from the empty site", "Ir on Al, 3.0 Å from the empty site"], "element_of_the_empty_site": "Al", "emptiest_Al_site_before_it_was_emptied": {"neighbours_A": {"Ir": [2.59, 2.59, 2.59, 2.59, 2.59, 2.59, 2.59, 2.59], "Al": [2.99, 2.99, 2.99, 2.99, 2.99, 2.99]}, "next_atom_beyond_those_A": 4.23, "Voronoi_volume_A3": 13.4}, "nearest_atom_to_that_site_now_A": 2.5, "over_the_lowest_form_eV": {"r²SCAN": 4.69}}, {"form": "H", "antisites": ["Al on Ir, 3.0 Å from the empty site", "Ir on Al, 2.6 Å from the empty site", "Ir on Al, 2.6 Å from the empty site"], "element_of_the_empty_site": "Ir", "emptiest_Ir_site_before_it_was_emptied": {"neighbours_A": {"Al": [2.59, 2.59, 2.59, 2.59, 2.59, 2.59, 2.59, 2.59], "Ir": [2.99, 2.99, 2.99, 2.99, 2.99, 2.99]}, "next_atom_beyond_those_A": 4.23, "Voronoi_volume_A3": 13.4}, "nearest_atom_to_that_site_now_A": 1.94, "over_the_lowest_form_eV": {"r²SCAN": 4.75}}], "main_hops": [{"hop": 1, "between_forms": ["A", "A"], "atoms_that_move_A": [["Al", 2.86]], "Al_at_the_top": {"neighbours_A": {"Ir": [2.3, 2.3, 2.3, 2.3]}, "next_atom_beyond_those_A": 3.31, "Voronoi_volume_A3": 17.2, "Bader_charge_e": 2.19}, "top_over_its_two_ends_eV": {"r²SCAN": [2.51, 2.51]}, "top_over_the_lowest_form_eV": {"r²SCAN": 2.51}}], "lowest_route_in_any_direction": {"hops_in_a_repeat": 1, "repeat_A": 2.99, "highest_hop": 1, "migration_barrier_eV": {"r²SCAN": 2.51, "PBEsol": 2.45, "RPBE": 2.22}}}], "at_the_boundary": [{"defect": "the Al vacancy", "searched": {"PET-MAD": {"starts": 415, "forms": 253, "paths": 32}, "r²SCAN": {"forms": 8, "paths": 1}}, "forms": [{"form": "A", "emptiest_Al_site_before_it_was_emptied": {"height_A": 3.79, "neighbours_A": {"Ir": [2.5, 2.58, 2.58, 2.58, 2.59, 2.6, 2.6, 2.6], "Al": [2.98, 2.98, 2.98, 3.05, 3.05, 3.05]}, "next_atom_beyond_those_A": 4.22, "Voronoi_volume_A3": 13.3}, "nearest_atom_to_that_site_now_A": 2.41, "over_the_lowest_form_eV": {"r²SCAN": 0.0}}, {"form": "B", "emptiest_Al_site_before_it_was_emptied": {"height_A": 0.0, "neighbours_A": {"Ir": [2.76, 2.76, 2.76, 2.76, 2.76, 2.76, 2.97, 2.97], "Al": [3.13, 3.13, 3.13, 3.13, 3.13, 3.13]}, "next_atom_beyond_those_A": 4.23, "Voronoi_volume_A3": 17.4}, "nearest_atom_to_that_site_now_A": 2.79, "over_the_lowest_form_eV": {"r²SCAN": 0.15}}, {"form": "C", "emptiest_Al_site_before_it_was_emptied": {"height_A": 1.96, "neighbours_A": {"Ir": [2.53, 2.53, 2.53, 2.65, 2.65, 2.65, 2.7], "Al": [3.05, 3.05, 3.05, 3.13, 3.13, 3.13]}, "next_atom_beyond_those_A": 3.92, "Voronoi_volume_A3": 15.2}, "nearest_atom_to_that_site_now_A": 2.59, "over_the_lowest_form_eV": {"r²SCAN": 0.22}}, {"form": "D", "atoms_between_sites": ["Ir"], "element_of_the_empty_site": "Ir", "emptiest_Ir_site_before_it_was_emptied": {"height_A": 1.29, "neighbours_A": {"Al": [2.5, 2.53, 2.53, 2.53, 2.76, 2.76, 2.76], "Ir": [2.58, 2.97, 2.97, 2.97]}, "next_atom_beyond_those_A": 4.07, "Voronoi_volume_A3": 14.3}, "nearest_atom_to_that_site_now_A": 2.26, "host_atoms_well_off_their_sites": 1, "over_the_lowest_form_eV": {"r²SCAN": 0.52}}, {"form": "E", "atoms_between_sites": ["Ir"], "element_of_the_empty_site": "Ir", "emptiest_Ir_site_before_it_was_emptied": {"height_A": 1.29, "neighbours_A": {"Al": [2.5, 2.53, 2.53, 2.53, 2.76, 2.76, 2.76], "Ir": [2.58, 2.97, 2.97, 2.97]}, "next_atom_beyond_those_A": 4.07, "Voronoi_volume_A3": 14.3}, "nearest_atom_to_that_site_now_A": 2.26, "host_atoms_well_off_their_sites": 1, "over_the_lowest_form_eV": {"r²SCAN": 0.53}}, {"form": "F", "atoms_between_sites": ["Ir"], "element_of_the_empty_site": "Ir", "emptiest_Ir_site_before_it_was_emptied": {"height_A": 1.29, "neighbours_A": {"Al": [2.5, 2.53, 2.53, 2.53, 2.76, 2.76, 2.76], "Ir": [2.58, 2.97, 2.97, 2.97]}, "next_atom_beyond_those_A": 4.07, "Voronoi_volume_A3": 14.3}, "nearest_atom_to_that_site_now_A": 2.31, "host_atoms_well_off_their_sites": 1, "over_the_lowest_form_eV": {"r²SCAN": 0.65}}, {"form": "G", "antisites": ["Ir on Al, 2.8 Å from the empty site"], "element_of_the_empty_site": "Ir", "emptiest_Ir_site_before_it_was_emptied": {"height_A": 1.29, "neighbours_A": {"Al": [2.5, 2.53, 2.53, 2.53, 2.76, 2.76, 2.76], "Ir": [2.58, 2.97, 2.97, 2.97]}, "next_atom_beyond_those_A": 4.07, "Voronoi_volume_A3": 14.3}, "nearest_atom_to_that_site_now_A": 2.3, "over_the_lowest_form_eV": {"r²SCAN": 0.74}}, {"form": "H", "antisites": ["Ir on Al, 5.1 Å from the empty site"], "element_of_the_empty_site": "Ir", "emptiest_Ir_site_before_it_was_emptied": {"height_A": 1.29, "neighbours_A": {"Al": [2.5, 2.53, 2.53, 2.53, 2.76, 2.76, 2.76], "Ir": [2.58, 2.97, 2.97, 2.97]}, "next_atom_beyond_those_A": 4.07, "Voronoi_volume_A3": 14.3}, "nearest_atom_to_that_site_now_A": 2.28, "over_the_lowest_form_eV": {"r²SCAN": 0.91}}], "main_hops": [{"hop": 1, "between_forms": ["C", "B"], "atoms_that_move_A": [["Al", 3.04]], "Al_at_the_top": {"height_A": 0.61, "neighbours_A": {"Ir": [2.42, 2.42]}, "next_atom_beyond_those_A": 2.79, "Voronoi_volume_A3": 19.7, "Bader_charge_e": 1.96}, "top_over_its_two_ends_eV": {"r²SCAN": [0.69, 0.76]}}], "lowest_route_along_[1-10]": {"hops_in_a_repeat": 2, "repeat_A": {"[1-10]": 2.12, "[11-2]": 3.67}, "highest_hop": 1}, "lowest_route_along_[11-2]": {"hops_in_a_repeat": 2, "repeat_A": {"[1-10]": 2.12, "[11-2]": 3.67}, "highest_hop": 1}}], "result": {"in the perfect crystal": {"migration_barrier_eV": {"r²SCAN": 2.51, "PBEsol": 2.45, "RPBE": 2.22}}, "easiest_top_over_the_lowest_state_in_the_perfect_crystal_eV": {"r²SCAN": 2.75, "PBEsol": 2.68, "RPBE": 2.43}, "with_the_segregation_energy_counted": {"about": "That difference plus the segregation energy is the change in the activation energy of the flux that this defect carries, while it's dilute and in equilibrium with the perfect crystal. A strongly bound one soon fills its sites, and then gains less. Another defect may carry more.", "easiest_direction_less_the_perfect_crystal_eV": {"r²SCAN": 0.24, "PBEsol": 0.23, "RPBE": 0.21}, "agreement": "The methods agree on the sign. In r²SCAN, PBEsol and RPBE that flux has a higher activation energy along the boundary. They span 0.03 eV, or 12% of the largest."}, "log10_rates": {"about": "The common logarithm of (kT/h) exp(−E/kT), per second, with that migration barrier as E. The prefactor is assumed, and entropies and correlation are left out, so it may be off by a few powers of ten. It's for a defect that is already there.", "at_100_C": {"easiest direction": {"r²SCAN": 0.6, "PBEsol": -0.3, "RPBE": 1.8, "spread": 2.1}, "perfect crystal": {"r²SCAN": -21.0, "PBEsol": -20.2, "RPBE": -17.1, "spread": 3.9}}, "at_400_C": {"easiest direction": {"r²SCAN": 6.3, "PBEsol": 5.8, "RPBE": 7.0, "spread": 1.2}, "perfect crystal": {"r²SCAN": -5.6, "PBEsol": -5.2, "RPBE": -3.5, "spread": 2.1}}}}, "structures": {"of": "the Al vacancy, at the boundary, relaxed in r²SCAN", "cell_A": [[8.4672, 0.0, 0.0], [4.2336, 7.3328, 0.0], [0.0, 0.0, 28.9184]], "boundary_at_z_A": 14.46, "symbols": "Ir Ir Ir Ir Ir Ir Ir Ir Al Al Al Al Al Al Al Al Al Al Al Al Ir Ir Ir Ir Ir Ir Ir Ir Ir Ir Ir Ir Ir Ir Ir Ir Ir Ir Ir Ir Ir Ir Ir Ir Ir Ir Ir Ir Ir Ir Ir Ir Ir Ir Ir Ir Ir Ir Ir Ir Ir Ir Ir Ir Ir Ir Ir Ir Ir Ir Ir Ir Ir Ir Ir Ir Al Al Al Al Al Al Al Al Al Al Al Al Al Al Al Al Al Al Al Al Al Al Al Al Al Al Al Al Al Al Al Al Al Al Al Al Al Al Al Al Al Al Al Al Al Al Al Al Al Al Al", "lowest_form_A": [[3.18, 3.06, 1.29], [3.18, 3.06, 27.63], [5.29, 6.72, 1.29], [5.29, 6.72, 27.63], [7.41, 3.06, 1.29], [7.41, 3.06, 27.63], [9.53, 6.72, 1.29], [9.53, 6.72, 27.63], [3.18, 0.61, 0.0], [1.06, 1.83, 1.96], [1.06, 1.83, 26.96], [5.29, 4.28, 0.0], [3.18, 5.5, 1.96], [3.18, 5.5, 26.96], [7.41, 0.61, 0.0], [5.29, 1.83, 1.96], [5.29, 1.83, 26.96], [9.53, 4.28, 0.0], [7.41, 5.5, 1.96], [7.41, 5.5, 26.96], [3.18, 0.61, 2.98], [1.06, 1.83, 4.67], [3.18, 3.06, 6.38], [3.18, 0.61, 8.08], [1.06, 1.84, 9.81], [3.18, 3.05, 11.5], [3.18, 0.61, 13.08], [3.18, 0.61, 15.66], [3.18, 3.06, 17.4], [1.06, 1.83, 19.1], [3.18, 0.61, 20.82], [3.18, 3.06, 22.53], [1.06, 1.83, 24.25], [3.18, 0.61, 25.94], [5.29, 4.28, 2.97], [3.18, 5.5, 4.65], [5.29, 6.72, 6.38], [5.29, 4.28, 8.08], [3.18, 5.5, 9.77], [5.3, 6.72, 11.5], [5.3, 4.27, 13.18], [5.3, 4.28, 15.73], [5.3, 6.72, 17.4], [3.18, 5.5, 19.1], [5.29, 4.28, 20.82], [5.29, 6.72, 22.53], [3.18, 5.5, 24.25], [5.29, 4.28, 25.94], [7.41, 0.61, 2.97], [5.29, 1.83, 4.66], [7.41, 3.06, 6.38], [7.41, 0.6, 8.08], [5.3, 1.84, 9.8], [7.41, 3.06, 11.53], [7.41, 0.62, 13.18], [7.41, 0.61, 15.73], [7.41, 3.06, 17.41], [5.29, 1.83, 19.1], [7.41, 0.61, 20.82], [7.41, 3.06, 22.53], [5.29, 1.83, 24.25], [7.41, 0.61, 25.94], [9.52, 4.28, 2.97], [7.41, 5.5, 4.66], [9.53, 6.72, 6.38], [9.54, 4.28, 8.08], [7.41, 5.5, 9.81], [9.52, 6.73, 11.5], [9.52, 4.27, 13.18], [9.53, 4.28, 15.73], [9.53, 6.72, 17.4], [7.41, 5.5, 19.1], [9.53, 4.28, 20.82], [9.53, 6.72, 22.53], [7.41, 5.5, 24.25], [9.53, 4.28, 25.94], [3.18, 3.05, 3.79], [3.18, 0.61, 5.53], [1.06, 1.83, 7.25], [3.18, 3.01, 9.0], [1.08, 1.82, 12.41], [3.18, 3.06, 14.39], [1.07, 1.83, 16.39], [3.18, 0.61, 18.19], [3.18, 3.06, 19.93], [1.06, 1.83, 21.67], [3.18, 0.61, 23.41], [3.18, 3.06, 25.13], [5.29, 6.72, 3.79], [5.29, 4.28, 5.5], [3.18, 5.5, 7.23], [5.34, 6.75, 9.0], [5.29, 4.28, 10.66], [3.18, 5.5, 12.41], [5.3, 6.73, 14.39], [3.18, 5.5, 16.39], [5.3, 4.28, 18.23], [5.3, 6.72, 19.93], [3.18, 5.5, 21.67], [5.29, 4.28, 23.42], [5.29, 6.72, 25.13], [7.41, 3.06, 3.8], [7.41, 0.61, 5.5], [5.29, 1.83, 7.25], [7.41, 3.06, 9.01], [7.41, 0.61, 10.66], [5.28, 1.82, 12.41], [7.42, 3.06, 14.41], [5.29, 1.83, 16.39], [7.41, 0.61, 18.23], [7.41, 3.06, 19.93], [5.29, 1.83, 21.67], [7.41, 0.61, 23.42], [7.41, 3.06, 25.13], [9.52, 6.72, 3.79], [9.53, 4.28, 5.5], [7.41, 5.5, 7.25], [9.48, 6.75, 9.0], [9.53, 4.28, 10.66], [7.41, 5.52, 12.41], [9.54, 6.73, 14.39], [7.41, 5.51, 16.39], [9.53, 4.28, 18.23], [9.53, 6.72, 19.93], [7.41, 5.5, 21.67], [9.53, 4.28, 23.42], [9.53, 6.72, 25.13]], "top_of_the_easiest_route_A": [[3.18, 3.06, 1.29], [3.18, 3.06, 27.63], [5.29, 6.72, 1.29], [5.29, 6.72, 27.63], [7.41, 3.06, 1.29], [7.41, 3.06, 27.63], [9.53, 6.72, 1.29], [9.53, 6.72, 27.63], [3.18, 0.61, 0.0], [1.06, 1.83, 1.96], [1.06, 1.83, 26.96], [5.29, 4.28, 0.0], [3.18, 5.5, 1.96], [3.18, 5.5, 26.96], [7.41, 0.61, 0.0], [5.29, 1.83, 1.96], [5.29, 1.83, 26.96], [9.53, 4.28, 0.0], [7.41, 5.5, 1.96], [7.41, 5.5, 26.96], [3.18, 0.61, 2.97], [1.06, 1.84, 4.67], [3.18, 3.06, 6.38], [3.19, 0.61, 8.08], [1.06, 1.84, 9.8], [3.18, 3.06, 11.53], [3.28, 0.48, 13.16], [3.11, 0.61, 15.72], [3.18, 3.06, 17.43], [1.06, 1.83, 19.14], [3.17, 0.61, 20.83], [3.18, 3.06, 22.54], [1.06, 1.83, 24.26], [3.18, 0.61, 25.95], [5.29, 4.28, 2.97], [3.18, 5.5, 4.66], [5.3, 6.73, 6.38], [5.3, 4.28, 8.09], [3.18, 5.5, 9.79], [5.29, 6.72, 11.49], [5.32, 4.29, 13.23], [5.34, 4.31, 15.72], [5.28, 6.72, 17.44], [3.17, 5.5, 19.11], [5.29, 4.28, 20.83], [5.29, 6.72, 22.54], [3.17, 5.5, 24.25], [5.29, 4.28, 25.95], [7.41, 0.61, 2.97], [5.3, 1.84, 4.66], [7.42, 3.06, 6.38], [7.41, 0.61, 8.08], [5.3, 1.84, 9.79], [7.41, 3.06, 11.49], [7.46, 0.64, 13.16], [7.42, 0.62, 15.75], [7.4, 3.04, 17.44], [5.29, 1.82, 19.11], [7.4, 0.61, 20.83], [7.41, 3.06, 22.54], [5.29, 1.83, 24.25], [7.41, 0.61, 25.95], [9.53, 4.28, 2.97], [7.41, 5.5, 4.66], [9.53, 6.72, 6.37], [9.53, 4.29, 8.08], [7.42, 5.51, 9.78], [9.56, 6.74, 11.44], [9.47, 4.43, 13.16], [9.49, 4.22, 15.72], [9.52, 6.72, 17.39], [7.41, 5.5, 19.11], [9.52, 4.28, 20.83], [9.52, 6.72, 22.54], [7.41, 5.5, 24.25], [9.52, 4.28, 25.95], [3.18, 3.06, 3.79], [3.18, 0.62, 5.5], [1.06, 1.84, 7.26], [3.18, 3.06, 9.0], [3.16, 0.63, 10.69], [1.76, 2.24, 13.85], [1.05, 1.83, 16.53], [3.17, 0.61, 18.23], [3.18, 3.06, 19.94], [1.06, 1.83, 21.69], [3.17, 0.61, 23.42], [3.18, 3.06, 25.13], [5.29, 6.72, 3.79], [5.3, 4.28, 5.5], [3.18, 5.5, 7.24], [5.3, 6.73, 8.98], [5.3, 4.28, 10.7], [3.18, 5.5, 12.5], [5.26, 6.72, 14.41], [3.17, 5.46, 16.36], [5.29, 4.28, 18.23], [5.29, 6.72, 19.95], [3.17, 5.5, 21.68], [5.29, 4.28, 23.42], [5.29, 6.72, 25.13], [7.41, 3.06, 3.79], [7.41, 0.61, 5.5], [5.3, 1.84, 7.24], [7.42, 3.06, 8.98], [7.44, 0.63, 10.68], [5.3, 1.84, 12.5], [7.39, 3.02, 14.41], [5.26, 1.85, 16.36], [7.4, 0.6, 18.24], [7.4, 3.05, 19.95], [5.29, 1.83, 21.68], [7.41, 0.61, 23.42], [7.41, 3.06, 25.13], [9.53, 6.72, 3.79], [9.53, 4.28, 5.5], [7.41, 5.5, 7.23], [9.53, 6.73, 8.96], [9.54, 4.25, 10.69], [7.36, 5.47, 12.41], [9.61, 6.77, 14.42], [7.42, 5.5, 16.39], [9.52, 4.28, 18.23], [9.52, 6.72, 19.93], [7.41, 5.5, 21.68], [9.52, 4.28, 23.42], [9.52, 6.72, 25.13]]}, "run_times": ["search for forms and paths on the learned potential PET-MAD (127 atoms): 968 s on 16 vCPUs (AMD EPYC).", "r²SCAN relaxations of forms, paths and saddles in the DFT code, 12 runs (127 atoms): 196 to 2,732 s each on 8 vCPUs (AMD EPYC, Intel Xeon).", "search for forms and paths on the learned potential PET-MAD, 5 runs (127 atoms): 3 to 1,503 s each on 8 vCPUs (AMD EPYC).", "r²SCAN single point, with a search for lower electronic states, in the DFT code, 10 runs (127 to 128 atoms): 322 to 1,559 s each on 16 vCPUs (AMD EPYC, AMD EPYC 9755, Intel Xeon, Intel Xeon 6975P-C, Intel Xeon Platinum 8375C).", "PBEsol stresses of the perfect crystal, for its lattice, in the DFT code (2 atoms): 8 s on 16 vCPUs (AMD EPYC).", "PBEsol single point, with a search for lower electronic states, in the DFT code, 3 runs (127 to 128 atoms): 93 to 292 s each on 16 vCPUs (AMD EPYC, Intel Xeon).", "RPBE stresses of the perfect crystal, for its lattice, in the DFT code (2 atoms): 8 s on 16 vCPUs (AMD EPYC).", "RPBE single point, with a search for lower electronic states, in the DFT code, 3 runs (127 to 128 atoms): 83 to 287 s each on 16 vCPUs (AMD EPYC, Intel Xeon).", "r²SCAN single point, with a search for lower electronic states, in the DFT code, 10 runs (127 to 128 atoms): 37 to 46 s each on one H200.", "PBEsol single point, with a search for lower electronic states, in the DFT code, 3 runs (127 to 128 atoms): 16 to 23 s each on one H200.", "RPBE single point, with a search for lower electronic states, in the DFT code, 3 runs (127 to 128 atoms): 17 to 27 s each on one H200."]}